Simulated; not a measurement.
{"formula": "Ti5GaAl4", "space_group": "P4/mmm", "property": "magnetic ground state among collinear orders", "method": {"name": "r²SCAN", "program": "dft", "known_error": "On metals with no moment on V to Ni or in an f shell in our tests, it told rightly whether a magnet has a net moment or is an antiferromagnet in 4 of 7, gave moments to 7 of 18 that have no magnetic order, and made weak magnets' moments several times too large. Its competing phases and elements may have used any of our builds. Put on one zero, their energies agreed within 0.13 meV per atom in nine of ten, but about one magnetic run in fifty ended in another state."}, "caution": "Some of these results are doubtful; see the notes after them.", "structure": {"cell": {"a": 2.809, "c": 20.197}, "sites": [["Ti", "1a", 0, 0, 0], ["Ti", "2g", 0, 0, 0.2013], ["Ti", "2g", 0, 0, 0.4028], ["Ga", "1d", 0.5, 0.5, 0.5], ["Al", "2h", 0.5, 0.5, 0.1007], ["Al", "2h", 0.5, 0.5, 0.3021]], "relaxed_in": "r²SCAN", "starting_structure": "a guess, made by putting other elements into another crystal's structure, and relaxing or resizing it with learned potentials"}, "values": {"magnetic_order": "none", "kind_of_order_is_decided_in_this_method": true, "net_moment_μB_per_formula_unit": 0.0, "list_of_orders": [{"order": "spins opposed in all of the Ti1–Ti1 pairs at 2.81 Å and all of the Ti3–Ti3 pairs at 2.81 Å (0.2 μB on Ti)", "energy_meV_per_magnetic_atom": -0.5}, {"order": "no moments", "energy_meV_per_magnetic_atom": 0}]}, "ground_state": {"method": "r²SCAN", "program": "dft", "energy_above_hull_meV_per_atom": 6}, "notes_on_the_results": {"notes": ["By their coarse meshes of k-points, the list's energies can be several meV off.", "This is the lowest state found from eight collinear starts. The list's distances and energies, per Ti, are from rougher runs with fewer k-points, on the structure relaxed from parallel spins. With the two compared states relaxed and with the full k-points, the lowest of them no longer lies lower."]}}